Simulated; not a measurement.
{"subject": "Diffusion of the Al interstitial along the Σ5 (310)[001] symmetric tilt boundary of Al3Sc (L12)", "series": ["Interstitials diffusing along the Σ5 (310)[001] symmetric tilt boundary of Al3Sc (L12), in which the moving element changes", "Diffusion of the Al interstitial along grain boundaries of Al3Sc (L12), in which the boundary changes"], "method": "Plane-wave PAW r²SCAN, at a cutoff of 330 eV, with no spin–orbit coupling, zero-point energy, tunnelling or entropy. The periodic cell has 176 sites and one defect, 8.2 Å from its images. Its size is fixed, as are the atoms at its second boundary, 14.6 Å away. The perfect crystal's cell has 108 sites, and meshes that are about as dense. A learned potential proposed the defect's forms and the hops between them, some of several atoms at once, within about 4.5 Å of the boundary. An optimiser of ours then relaxed on r²SCAN's forces the forms that might be lowest, and the forms and saddles of the lowest routes, aiming at 0.03 eV/Å, on 4 k-points and with a Gaussian smearing of 0.25 eV. Those runs had no spin. Each relaxed hop was traced from end to end, in steps that move no atom by more than about 1 Å, so a short one may have no points but its ends and its top. No frequencies were calculated. Each energy is a single point on 19 k-points, with a search for lower electronic states, extrapolated from a smearing of 0.15 eV. There the program solves a few k-points and interpolates to the rest, and the search's trials take a coarser mesh. The other methods are such single points on r²SCAN's deciding structures, on 19 k-points, scaled to their own volume of Al3Sc: PBEsol (300 eV, lengths × 0.9961) and RPBE (300 eV, lengths × 1.0128). Lengths, charges and moments are r²SCAN's. A route is a chain of hops that carries the defect on without end, at least partly along the named direction, and its migration barrier is its highest point over that defect's lowest form. Forms with Al on the other element's site, beside an extra atom of that, were sought too, and a barrier counts from one if it's lowest. Hops to them weren't sought systematically, though any that turned up count, and that atom wasn't followed away. The clean boundary has the crystal's composition, and a strongly bound defect may mean that a real one doesn't. Each migration barrier counts from the lowest state in its own cell, so where the boundary binds the mover it can have a higher one than the crystal and still carry more.", "known_errors": "In random cases without a gap, a second search, twice as hard and on another potential, changed the easiest direction's value by 0.03 eV on average (2% of the mean value), and by over 0.1 eV in 4 of 32, and the other direction's by 0.02 eV on average (1% of the mean value), and by over 0.1 eV in 3 of 32. In tests, mostly of metals' grain boundaries, a new search in a cell of about twice the area changed the easiest direction's value by 0.15 eV on average (8% of the mean value), and by over 0.1 eV in 7 of 12, and the other direction's by 0.13 eV on average (6% of the mean value), and by over 0.1 eV in 3 of 11. One ordered boundary or interface at 0 K isn't a real one, which is more disordered and has many routes.", "lab_check": "Too few measurements could be compared to pass or fail our migration barriers in conducting compounds. The mean error of r²SCAN was 1.56 eV for 3 loosely measured activation energies of guests in films of TiN (205% of their size, with all of ours too high). Such measurements disagree widely, and a film may have open gaps between its grains.", "clean_boundary": {"method": "r²SCAN", "crystal": "L12", "sigma": 5, "disorientation_deg": 36.87, "energy_J_m2": 0.948, "excess_volume_A": 0.36, "work_of_separation_J_m2": 2.34, "roomiest_hole_radius_A": 2.33, "roomiest_hole_radius_in_the_bulk_A": 2.04, "repeat_in_coincidence_cells": 1, "found_by": "A search of 14,203 trials on interatomic potentials, ranked by the learned PET-MAD, varied the grains' slide, the boundary's number of atoms and its repeat, at the crystal's composition. r²SCAN relaxed the lowest candidates, and this is the lowest of those that ended soundly, or the simplest that ties with it."}, "doubts": ["Some of these results are doubtful; see the notes after them."], "in_the_perfect_crystal": [{"defect": "the Al interstitial", "searched": {"PET-MAD": {"starts": 114, "forms": 3, "paths": 89}, "r²SCAN": {"forms": 3, "paths": 1, "further_tops_looked_at": 4}}, "forms": [{"form": "A", "atoms_between_sites": ["Al"], "Al_atom_farthest_off_a_site": {"neighbours_A": {"Al": [2.52, 2.53, 2.53, 2.53, 2.53, 2.53]}, "next_atom_beyond_those_A": 3.45, "Voronoi_volume_A3": 15.5, "from_the_nearest_Al_site_A": 2.01}, "host_atoms_well_off_their_sites": 1, "over_the_lowest_form_eV": {"r²SCAN": 0.0}}, {"form": "B", "atoms_between_sites": ["Al", "Al"], "Al_atom_farthest_off_a_site": {"neighbours_A": {"Al": [2.42, 2.52, 2.52, 2.52, 2.52, 2.87], "Sc": [3.02, 3.02, 3.02, 3.02]}, "next_atom_beyond_those_A": 4.1, "Voronoi_volume_A3": 14.9, "from_the_nearest_Al_site_A": 1.23}, "host_atoms_well_off_their_sites": 2, "over_the_lowest_form_eV": {"r²SCAN": 0.07}}, {"form": "C", "atoms_between_sites": ["Al", "Al"], "Al_atom_farthest_off_a_site": {"neighbours_A": {"Al": [2.18, 2.56, 2.56, 2.64, 2.65], "Sc": [2.35]}, "next_atom_beyond_those_A": 2.88, "Voronoi_volume_A3": 14.4, "from_the_nearest_Al_site_A": 1.09, "Bader_charge_e": -0.7}, "host_atoms_well_off_their_sites": 2, "over_the_lowest_form_eV": {"r²SCAN": 2.85}}], "main_hops": [{"hop": 1, "between_forms": ["B", "A"], "atoms_that_move_A": [["Al", 0.82]], "Al_at_the_top": {"neighbours_A": {"Al": [2.42, 2.52, 2.52, 2.52, 2.52, 2.87], "Sc": [3.02, 3.02, 3.02, 3.02]}, "next_atom_beyond_those_A": 4.1, "Voronoi_volume_A3": 14.9}, "top": "Its higher end, as no barrier was found between the two.", "top_over_its_two_ends_eV": {"r²SCAN": [0.0, 0.07]}, "top_over_the_lowest_form_eV": {"r²SCAN": 0.07}}], "lowest_route_in_any_direction": {"hops_in_a_repeat": 2, "repeat_A": 4.09, "highest_hop": 1, "migration_barrier_eV": {"r²SCAN": 0.07, "PBEsol": 0.04, "RPBE": 0.05}}}], "at_the_boundary": [{"defect": "the Al interstitial", "searched": {"PET-MAD": {"starts": 306, "forms": 23, "paths": 78}, "r²SCAN": {"forms": 8, "paths": 5}}, "forms": [{"form": "A", "atoms_between_sites": ["Al", "Al"], "Al_atom_farthest_off_a_site": {"height_A": 0.49, "neighbours_A": {"Al": [2.57, 2.58, 2.65, 2.73, 2.76, 2.9], "Sc": [2.79, 3.11, 3.16, 3.2]}, "next_atom_beyond_those_A": 3.62, "Voronoi_volume_A3": 17.1, "from_the_nearest_Al_site_A": 1.46}, "host_atoms_well_off_their_sites": 2, "over_the_lowest_form_eV": {"r²SCAN": 0.0}}, {"form": "B", "atoms_between_sites": ["Al", "Al"], "Al_atom_farthest_off_a_site": {"height_A": 0.49, "neighbours_A": {"Al": [2.57, 2.58, 2.65, 2.74, 2.77, 2.91], "Sc": [2.79, 3.12, 3.16, 3.21]}, "next_atom_beyond_those_A": 3.6, "Voronoi_volume_A3": 17.2, "from_the_nearest_Al_site_A": 1.48}, "host_atoms_well_off_their_sites": 2, "over_the_lowest_form_eV": {"r²SCAN": 0.0}}, {"form": "C", "atoms_between_sites": ["Al"], "Al_atom_farthest_off_a_site": {"height_A": 0.67, "neighbours_A": {"Al": [2.44, 2.55, 2.56, 2.56, 2.67, 2.67, 2.7, 2.71], "Sc": [2.66]}, "next_atom_beyond_those_A": 3.18, "Voronoi_volume_A3": 14.0, "from_the_nearest_Al_site_A": 1.96}, "host_atoms_well_off_their_sites": 1, "over_the_lowest_form_eV": {"r²SCAN": 0.54}}, {"form": "D", "atoms_between_sites": ["Al", "Al", "Sc"], "Al_atom_farthest_off_a_site": {"height_A": 1.21, "neighbours_A": {"Sc": [2.74, 2.77, 2.99], "Al": [2.77, 2.77, 2.83, 2.84, 2.9, 2.91, 2.99, 2.99]}, "next_atom_beyond_those_A": 3.75, "Voronoi_volume_A3": 17.4, "from_the_nearest_Al_site_A": 2.72}, "host_atoms_well_off_their_sites": 3, "over_the_lowest_form_eV": {"r²SCAN": 0.87}}, {"form": "E", "atoms_between_sites": ["Al", "Al"], "Al_atom_farthest_off_a_site": {"height_A": 3.34, "neighbours_A": {"Al": [2.49, 2.56, 2.58, 2.58, 2.64, 2.76], "Sc": [3.0, 3.0, 3.12, 3.12]}, "next_atom_beyond_those_A": 3.81, "Voronoi_volume_A3": 15.6, "from_the_nearest_Al_site_A": 1.45}, "host_atoms_well_off_their_sites": 2, "over_the_lowest_form_eV": {"r²SCAN": 1.15}}, {"form": "F", "atoms_between_sites": ["Al", "Al"], "Al_atom_farthest_off_a_site": {"height_A": 4.11, "neighbours_A": {"Al": [2.4, 2.52, 2.53, 2.55, 2.55, 2.91], "Sc": [2.99, 2.99, 3.01, 3.01]}, "next_atom_beyond_those_A": 4.04, "Voronoi_volume_A3": 14.9, "from_the_nearest_Al_site_A": 1.36}, "host_atoms_well_off_their_sites": 2, "over_the_lowest_form_eV": {"r²SCAN": 1.22}}, {"form": "G", "antisites": ["Al on Sc"], "atoms_between_sites": ["Al", "Al", "Sc"], "Al_atom_farthest_off_a_site": {"height_A": 0.66, "neighbours_A": {"Al": [2.64, 2.64, 2.76, 2.83, 3.11, 3.11, 3.16, 3.16, 3.36], "Sc": [2.78, 3.19, 3.19]}, "next_atom_beyond_those_A": 3.96, "Voronoi_volume_A3": 18.8, "from_the_nearest_Al_site_A": 2.58}, "host_atoms_well_off_their_sites": 2, "over_the_lowest_form_eV": {"r²SCAN": 1.32}}, {"form": "H", "antisites": ["Al on Sc", "Sc on Al"], "atoms_between_sites": ["Al", "Al"], "Al_atom_farthest_off_a_site": {"height_A": 1.66, "neighbours_A": {"Al": [2.75, 2.76, 2.77, 2.82, 2.92, 2.93, 3.0, 3.03, 3.22], "Sc": [2.88, 3.29, 3.3]}, "next_atom_beyond_those_A": 3.83, "Voronoi_volume_A3": 18.5, "from_the_nearest_Al_site_A": 2.62}, "host_atoms_well_off_their_sites": 4, "over_the_lowest_form_eV": {"r²SCAN": 1.42}}], "main_hops": [{"hop": 1, "between_forms": ["B", "B"], "atoms_that_move_A": [["Al", 1.44], ["Al", 1.33], ["Al", 1.33]], "Al_at_the_top": {"height_A": 0.51, "neighbours_A": {"Al": [2.58, 2.59, 2.7, 2.72, 3.04, 3.2], "Sc": [2.78, 3.18]}, "next_atom_beyond_those_A": 3.24, "Voronoi_volume_A3": 18.2}, "top_over_its_two_ends_eV": {"r²SCAN": [0.02, 0.02]}, "top_over_the_lowest_form_eV": {"r²SCAN": 0.02}}, {"hop": 2, "between_forms": ["B", "E"], "atoms_that_move_A": [["Al", 1.98], ["Al", 1.81], ["Al", 1.45], ["Al", 1.12]], "Al_at_the_top": {"height_A": 4.11, "neighbours_A": {"Al": [2.49, 2.56, 2.56, 2.57, 2.63, 3.01], "Sc": [2.87, 2.87, 3.0, 3.0]}, "next_atom_beyond_those_A": 4.03, "Voronoi_volume_A3": 15.3}, "top": "Its higher end, as no barrier was found between the two.", "top_over_its_two_ends_eV": {"r²SCAN": [1.15, 0.0]}, "top_over_the_lowest_form_eV": {"r²SCAN": 1.15}}, {"hop": 3, "between_forms": ["C", "E"], "atoms_that_move_A": [["Al", 1.89], ["Al", 1.76], ["Al", 1.01]], "Al_at_the_top": {"height_A": 2.63, "neighbours_A": {"Al": [2.51, 2.54, 2.58, 2.58, 2.59, 2.78, 3.0, 3.0], "Sc": [2.94, 2.94]}, "next_atom_beyond_those_A": 3.93, "Voronoi_volume_A3": 15.2}, "top_over_its_two_ends_eV": {"r²SCAN": [0.81, 0.19]}, "top_over_the_lowest_form_eV": {"r²SCAN": 1.34}}, {"hop": 4, "between_forms": ["B", "C"], "atoms_that_move_A": [["Al", 2.59], ["Al", 2.51], ["Al", 2.5], ["Al", 2.09], ["Al", 1.2]], "Al_at_the_top": {"height_A": 0.46, "neighbours_A": {"Al": [2.52, 2.52, 2.53, 2.6, 2.62, 2.65, 2.81, 2.85], "Sc": [2.63]}, "next_atom_beyond_those_A": 3.18, "Voronoi_volume_A3": 14.4}, "top_over_its_two_ends_eV": {"r²SCAN": [1.91, 1.38]}, "top_over_the_lowest_form_eV": {"r²SCAN": 1.91}}], "lowest_route_along_[001]": {"hops_in_a_repeat": 1, "repeat_A": {"[001]": 4.09, "[1-30]": 0.0}, "highest_hop": 1, "migration_barrier_eV": {"r²SCAN": 0.02, "PBEsol": 0.02, "RPBE": 0.02}}, "lowest_route_along_[1-30]": {"hops_in_a_repeat": 3, "repeat_A": {"[001]": 4.09, "[1-30]": 12.92}, "highest_hop": 4, "migration_barrier_eV": {"r²SCAN": 1.91, "PBEsol": 1.76, "RPBE": 1.65}}}], "result": {"in the perfect crystal": {"migration_barrier_eV": {"r²SCAN": 0.07, "PBEsol": 0.04, "RPBE": 0.05}}, "along [001]": {"migration_barrier_eV": {"r²SCAN": 0.02, "PBEsol": 0.02, "RPBE": 0.02}}, "along [1-30]": {"migration_barrier_eV": {"r²SCAN": 1.91, "PBEsol": 1.76, "RPBE": 1.65}}, "segregation_energy_eV_negative_if_bound": {"r²SCAN": -2.32, "PBEsol": -2.41, "RPBE": -2.12}, "easiest_top_over_the_lowest_state_in_the_perfect_crystal_eV": {"r²SCAN": -2.3, "PBEsol": -2.39, "RPBE": -2.1}, "easiest_direction_less_the_perfect_crystal_eV": {"r²SCAN": -0.05, "PBEsol": -0.02, "RPBE": -0.03}, "agreement": "In r²SCAN, PBEsol and RPBE the difference is within 0.05 eV of zero.", "with_the_segregation_energy_counted": {"about": "That difference plus the segregation energy is the change in the activation energy of the flux that this defect carries, while it's dilute and in equilibrium with the perfect crystal. A strongly bound one soon fills its sites, and then gains less. Another defect may carry more.", "easiest_direction_less_the_perfect_crystal_eV": {"r²SCAN": -2.37, "PBEsol": -2.42, "RPBE": -2.16}, "agreement": "The methods agree on the sign. In r²SCAN, PBEsol and RPBE that flux has a lower activation energy along the boundary. They span 0.26 eV, or 11% of the largest."}, "log10_rates": {"about": "The common logarithm of (kT/h) exp(−E/kT), per second, with that migration barrier as E. The prefactor is assumed, and entropies and correlation are left out, so it may be off by a few powers of ten. It's for a defect that is already there.", "at_100_C": {"easiest direction": {"r²SCAN": 12.6, "PBEsol": 12.6, "RPBE": 12.6, "spread": 0.0}, "perfect crystal": {"r²SCAN": 11.9, "PBEsol": 12.4, "RPBE": 12.2, "spread": 0.5}}, "at_400_C": {"easiest direction": {"r²SCAN": 13.0, "PBEsol": 13.0, "RPBE": 13.0, "spread": 0.0}, "perfect crystal": {"r²SCAN": 12.6, "PBEsol": 12.8, "RPBE": 12.8, "spread": 0.2}}}}, "structures": {"of": "the Al interstitial, at the boundary, relaxed in r²SCAN", "cell_A": [[8.1732, 0.0, 0.0], [4.0866, 12.923, 0.0], [0.0, 0.0, 29.1493]], "boundary_at_z_A": 14.57, "symbols": "Sc Sc Sc Sc Sc Sc Al Al Al Al Al Al Al Al Al Al Al Al Al Al Al Al Al Al Sc Sc Sc Sc Sc Sc Sc Sc Sc Sc Sc Sc Sc Sc Sc Sc Sc Sc Sc Sc Sc Sc Sc Sc Sc Sc Sc Sc Sc Sc Sc Sc Sc Sc Sc Sc Sc Sc Al Al Al Al Al Al Al Al Al Al Al Al Al Al Al Al Al Al Al Al Al Al Al Al Al Al Al Al Al Al Al Al Al Al Al Al Al Al Al Al Al Al Al Al Al Al Al Al Al Al Al Al Al Al Al Al Al Al Al Al Al Al Al Al Al Al Al Al Al Al Al Al Al Al Al Al Al Al Al Al Al Al Al Al Al Al Al Al Al Al Al Al Al Al Al Al Al Al Al Al Al Al Al Al Al Al Al Al Al Al Al Al Al Al Al", "lowest_form_A": [[3.06, 11.27, 1.95], [1.02, 10.69, 28.38], [1.02, 3.98, 28.72], [7.15, 11.27, 1.95], [5.11, 10.69, 28.38], [5.11, 3.98, 28.72], [3.06, 8.68, 0.65], [3.06, 2.18, 0.86], [1.02, 6.67, 1.2], [1.02, 0.28, 1.24], [3.06, 4.71, 1.86], [3.06, 8.88, 27.26], [3.06, 2.26, 27.37], [3.06, 12.73, 28.6], [3.06, 6.12, 28.77], [7.15, 8.68, 0.65], [7.15, 2.18, 0.86], [5.11, 6.67, 1.2], [5.11, 0.28, 1.24], [7.15, 4.71, 1.86], [7.15, 8.88, 27.26], [7.15, 2.26, 27.37], [7.15, 12.73, 28.6], [7.15, 6.12, 28.77], [3.07, 7.35, 3.21], [3.07, 3.5, 4.53], [3.07, 12.52, 5.77], [3.07, 8.62, 7.1], [3.06, 4.76, 8.4], [3.06, 0.85, 9.64], [3.06, 9.91, 10.88], [3.09, 5.95, 12.42], [3.14, 2.06, 13.57], [3.05, 9.01, 14.13], [1.04, 1.92, 16.41], [1.03, 5.56, 17.65], [1.02, 9.48, 19.11], [1.02, 0.4, 20.38], [1.02, 4.3, 21.73], [1.02, 8.16, 23.01], [1.02, 12.05, 24.26], [1.02, 2.98, 25.5], [1.02, 6.91, 26.95], [7.15, 7.35, 3.21], [7.15, 3.5, 4.53], [7.15, 12.52, 5.77], [7.15, 8.62, 7.1], [7.16, 4.76, 8.4], [7.16, 0.85, 9.64], [7.16, 9.91, 10.88], [7.13, 5.92, 12.47], [7.08, 2.1, 13.6], [7.18, 9.01, 14.14], [5.09, 1.77, 16.47], [5.1, 5.63, 17.83], [5.11, 9.48, 19.12], [5.11, 0.41, 20.37], [5.11, 4.31, 21.72], [5.11, 8.16, 23.0], [5.11, 12.05, 24.26], [5.11, 2.98, 25.5], [5.11, 6.91, 26.96], [1.02, 9.31, 2.43], [1.02, 2.91, 2.5], [3.07, 0.91, 3.25], [1.02, 11.89, 3.84], [1.02, 5.42, 3.84], [3.07, 9.93, 4.48], [1.02, 8.0, 5.14], [1.02, 1.55, 5.14], [3.06, 6.06, 5.81], [1.02, 10.57, 6.42], [1.02, 4.13, 6.45], [3.07, 2.18, 7.08], [1.02, 0.24, 7.7], [1.02, 6.69, 7.75], [3.07, 11.21, 8.34], [1.02, 9.25, 9.03], [1.02, 2.81, 9.02], [3.06, 7.31, 9.75], [1.02, 11.84, 10.25], [1.02, 5.41, 10.4], [3.05, 3.4, 10.95], [1.02, 1.47, 11.58], [1.02, 8.0, 11.8], [3.07, 12.41, 12.27], [1.05, 3.94, 12.77], [1.02, 10.63, 12.75], [1.01, 0.19, 13.99], [1.04, 6.72, 14.29], [2.47, 4.32, 15.06], [1.02, 10.78, 15.43], [3.14, 6.68, 15.88], [3.08, 12.74, 15.81], [1.01, 8.3, 16.44], [3.12, 3.58, 17.44], [3.07, 10.09, 17.07], [1.02, 12.09, 17.8], [3.05, 1.03, 18.41], [3.05, 7.55, 18.5], [1.01, 3.01, 19.12], [3.05, 4.99, 19.79], [3.06, 11.41, 19.72], [1.02, 6.87, 20.38], [3.06, 2.36, 21.02], [3.06, 8.82, 21.06], [1.02, 10.75, 21.69], [3.06, 12.68, 22.32], [3.06, 6.24, 22.34], [1.02, 1.7, 22.96], [3.06, 3.65, 23.64], [3.06, 10.1, 23.65], [1.02, 5.59, 24.34], [3.06, 1.04, 24.88], [3.07, 7.48, 24.95], [1.02, 9.5, 25.6], [3.06, 11.41, 26.23], [3.06, 4.87, 26.35], [1.02, 0.45, 26.9], [5.11, 9.31, 2.43], [5.11, 2.91, 2.5], [7.15, 0.91, 3.25], [5.11, 11.89, 3.84], [5.11, 5.42, 3.84], [7.15, 9.93, 4.48], [5.11, 8.0, 5.14], [5.11, 1.55, 5.14], [7.15, 6.06, 5.81], [5.11, 10.57, 6.42], [5.11, 4.13, 6.46], [7.15, 2.18, 7.08], [5.11, 0.24, 7.7], [5.11, 6.69, 7.74], [7.15, 11.21, 8.34], [5.11, 9.25, 9.03], [5.11, 2.82, 9.04], [7.16, 7.31, 9.76], [5.11, 11.85, 10.27], [5.11, 5.43, 10.35], [7.17, 3.4, 10.96], [5.12, 1.43, 11.56], [5.11, 8.03, 11.73], [7.15, 12.4, 12.28], [5.1, 3.93, 12.61], [5.11, 10.62, 12.75], [5.12, 0.13, 14.0], [5.1, 6.97, 14.17], [5.23, 4.4, 15.14], [5.1, 10.8, 15.4], [7.07, 6.62, 15.85], [7.14, 12.72, 15.79], [5.13, 8.35, 16.45], [7.08, 3.6, 17.36], [7.15, 10.1, 17.07], [5.1, 12.11, 17.78], [7.16, 1.05, 18.4], [7.16, 7.54, 18.48], [5.12, 3.0, 19.15], [7.16, 4.98, 19.77], [7.15, 11.41, 19.73], [5.11, 6.89, 20.41], [7.16, 2.36, 21.04], [7.15, 8.81, 21.06], [5.11, 10.75, 21.69], [7.15, 12.68, 22.32], [7.15, 6.24, 22.34], [5.11, 1.7, 22.96], [7.15, 3.65, 23.64], [7.15, 10.1, 23.65], [5.11, 5.59, 24.34], [7.15, 1.04, 24.88], [7.15, 7.48, 24.95], [5.11, 9.5, 25.6], [7.15, 11.41, 26.23], [7.15, 4.87, 26.35], [5.11, 0.45, 26.9], [-0.18, 4.33, 15.06]], "top_of_the_easiest_route_A": [[3.06, 11.27, 1.95], [1.02, 10.69, 28.38], [1.02, 3.98, 28.72], [7.15, 11.27, 1.95], [5.11, 10.69, 28.38], [5.11, 3.98, 28.72], [3.06, 8.68, 0.65], [3.06, 2.18, 0.86], [1.02, 6.67, 1.2], [1.02, 0.28, 1.24], [3.06, 4.71, 1.86], [3.06, 8.88, 27.26], [3.06, 2.26, 27.37], [3.06, 12.73, 28.6], [3.06, 6.12, 28.77], [7.15, 8.68, 0.65], [7.15, 2.18, 0.86], [5.11, 6.67, 1.2], [5.11, 0.28, 1.24], [7.15, 4.71, 1.86], [7.15, 8.88, 27.26], [7.15, 2.26, 27.37], [7.15, 12.73, 28.6], [7.15, 6.12, 28.77], [3.06, 7.35, 3.21], [3.06, 3.51, 4.52], [3.06, 12.52, 5.77], [3.06, 8.63, 7.1], [3.06, 4.76, 8.4], [3.06, 0.85, 9.64], [3.06, 9.92, 10.88], [3.06, 5.9, 12.52], [3.08, 2.15, 13.63], [3.06, 9.0, 14.14], [0.96, 1.85, 16.44], [0.98, 5.58, 17.71], [1.03, 9.48, 19.11], [1.03, 0.4, 20.38], [1.03, 4.3, 21.73], [1.03, 8.16, 23.0], [1.02, 12.04, 24.26], [1.02, 2.98, 25.5], [1.02, 6.91, 26.95], [7.15, 7.35, 3.21], [7.15, 3.51, 4.53], [7.15, 12.53, 5.77], [7.15, 8.62, 7.1], [7.15, 4.76, 8.4], [7.15, 0.86, 9.65], [7.15, 9.91, 10.88], [7.14, 5.98, 12.36], [7.13, 2.03, 13.55], [7.15, 9.02, 14.11], [5.18, 1.82, 16.46], [5.16, 5.59, 17.75], [5.11, 9.47, 19.12], [5.11, 0.4, 20.38], [5.11, 4.3, 21.73], [5.11, 8.16, 23.0], [5.11, 12.04, 24.26], [5.11, 2.98, 25.5], [5.11, 6.91, 26.95], [1.02, 9.31, 2.43], [1.02, 2.91, 2.5], [3.06, 0.91, 3.25], [1.02, 11.9, 3.84], [1.02, 5.42, 3.84], [3.06, 9.93, 4.48], [1.02, 8.0, 5.14], [1.02, 1.55, 5.14], [3.06, 6.06, 5.81], [1.02, 10.57, 6.42], [1.02, 4.13, 6.45], [3.06, 2.18, 7.08], [1.02, 0.24, 7.7], [1.02, 6.69, 7.74], [3.06, 11.21, 8.34], [1.02, 9.25, 9.03], [1.02, 2.82, 9.03], [3.06, 7.31, 9.77], [1.01, 11.85, 10.26], [1.02, 5.42, 10.38], [3.05, 3.41, 10.97], [1.03, 1.46, 11.58], [1.03, 8.01, 11.78], [3.06, 12.4, 12.28], [0.95, 3.95, 12.71], [1.02, 10.63, 12.75], [1.04, 0.17, 13.99], [0.97, 6.8, 14.24], [-0.91, 4.36, 15.08], [1.01, 10.79, 15.41], [3.08, 6.56, 15.82], [3.07, 12.7, 15.77], [1.08, 8.32, 16.44], [3.09, 3.6, 17.3], [3.06, 10.12, 17.08], [1.02, 12.09, 17.79], [3.07, 1.06, 18.39], [3.07, 7.53, 18.46], [1.06, 3.0, 19.14], [3.07, 4.97, 19.75], [3.07, 11.4, 19.73], [1.03, 6.87, 20.39], [3.07, 2.35, 21.04], [3.07, 8.8, 21.05], [1.02, 10.74, 21.69], [3.07, 12.68, 22.32], [3.07, 6.24, 22.34], [1.02, 1.7, 22.96], [3.07, 3.65, 23.64], [3.07, 10.1, 23.65], [1.02, 5.58, 24.34], [3.07, 1.04, 24.88], [3.07, 7.47, 24.95], [1.02, 9.5, 25.6], [3.07, 11.41, 26.23], [3.07, 4.87, 26.35], [1.02, 0.45, 26.9], [5.11, 9.31, 2.43], [5.11, 2.91, 2.5], [7.15, 0.91, 3.25], [5.11, 11.9, 3.84], [5.11, 5.42, 3.84], [7.15, 9.93, 4.48], [5.11, 8.0, 5.14], [5.11, 1.55, 5.14], [7.15, 6.06, 5.8], [5.11, 10.57, 6.42], [5.11, 4.13, 6.45], [7.15, 2.18, 7.08], [5.1, 0.24, 7.7], [5.1, 6.69, 7.74], [7.15, 11.21, 8.34], [5.1, 9.25, 9.03], [5.1, 2.82, 9.03], [7.15, 7.32, 9.74], [5.11, 11.85, 10.26], [5.09, 5.43, 10.36], [7.15, 3.4, 10.94], [5.09, 1.45, 11.57], [5.09, 8.02, 11.76], [7.14, 12.42, 12.27], [5.15, 3.94, 12.66], [5.1, 10.63, 12.75], [5.08, 0.16, 14.0], [5.15, 6.87, 14.22], [4.54, 4.34, 15.11], [5.12, 10.79, 15.41], [7.14, 6.79, 15.94], [7.15, 12.76, 15.82], [5.05, 8.33, 16.44], [7.15, 3.55, 17.53], [7.15, 10.06, 17.06], [5.12, 12.1, 17.79], [7.16, 1.0, 18.43], [7.16, 7.55, 18.54], [5.09, 3.0, 19.15], [7.16, 4.99, 19.81], [7.15, 11.4, 19.72], [5.11, 6.88, 20.39], [7.16, 2.36, 21.02], [7.16, 8.81, 21.06], [5.11, 10.75, 21.69], [7.16, 12.67, 22.32], [7.16, 6.24, 22.35], [5.11, 1.7, 22.96], [7.16, 3.65, 23.64], [7.16, 10.1, 23.65], [5.11, 5.58, 24.34], [7.15, 1.04, 24.88], [7.16, 7.47, 24.95], [5.11, 9.5, 25.6], [7.15, 11.41, 26.23], [7.15, 4.87, 26.35], [5.11, 0.45, 26.9], [1.78, 4.33, 15.11]]}, "notes_on_the_results": {"doubts": ["For the Al interstitial, at the boundary: its highest hop along [1-30] moves 5 atoms at once, by 10.9 Å in all, in a cell only 8.2 Å wide, so its barrier may depend on that width."]}, "run_times": ["search for forms and paths on the learned potential PET-MAD (177 atoms): 2,532 s on 16 vCPUs (AMD EPYC).", "r²SCAN relaxations of forms, paths and saddles in the DFT code, 14 runs (109 to 177 atoms): 80 to 1,467 s each on 8 vCPUs (AMD EPYC).", "search for forms and paths on the learned potential PET-MAD, 6 runs (109 to 177 atoms): 2 to 801 s each on 8 vCPUs (AMD EPYC, Intel Xeon).", "r²SCAN single point, with a search for lower electronic states, in the DFT code, 13 runs (176 to 177 atoms): 29 to 43 s each on one H200.", "PBEsol stresses of the perfect crystal, for its lattice, in the DFT code (4 atoms): 5 s on 16 vCPUs (AMD EPYC).", "PBEsol single point, with a search for lower electronic states, in the DFT code, 5 runs (176 to 177 atoms): 17 to 22 s each on one H200.", "RPBE stresses of the perfect crystal, for its lattice, in the DFT code (4 atoms): 5 s on 16 vCPUs (AMD EPYC).", "RPBE single point, with a search for lower electronic states, in the DFT code, 5 runs (176 to 177 atoms): 19 to 25 s each on one H200.", "r²SCAN single point, with a search for lower electronic states, in the DFT code, 4 runs (108 to 109 atoms): 149 to 346 s each on 8 vCPUs (AMD EPYC).", "PBEsol single point, with a search for lower electronic states, in the DFT code, 3 runs (108 to 109 atoms): 85 to 124 s each on 8 vCPUs (AMD EPYC).", "RPBE single point, with a search for lower electronic states, in the DFT code, 3 runs (108 to 109 atoms): 95 to 136 s each on 8 vCPUs (AMD EPYC)."]}